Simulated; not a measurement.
{"series": "Pairs of In on a site of Si with a defect between the sites in silicon, at the charge 0", "what_changes": "the partner", "about": "These values are gathered from the members' own records, and the series may have further members that aren't given here. A pair of members is compared in the methods that have both. The methods disagree on it if two put it in opposite orders, each by more than any stated margin, and it's otherwise too close to tell if one is within that margin. Signs are counted likewise. A percentage is null where the mean size is within the margin. Agreement between methods doesn't show that they're right.", "quantities": [{"quantity": "the relaxation volume, in Å³", "methods_and_checks": ["Plane-wave PAW DFT, from supercells' stresses, with each method on its own lattice. Against measurements, and as a share of their mean size, HSE06 missed the volumes of 12 dopants in Si, Ge, GaAs and diamond by 20% on average, the pressure shifts of 16 levels in Si, Ge, GaAs and InP by 19%, and the traceless dipoles of 6 defects in Si and diamond by 26%, with every clear sign right. Most of those levels' shifts are largely the band's own. No other host was checked, and so no oxide or nitride."], "members": [{"member": "an interstitial C", "HSE06": 19.2, "DD-r²SCAN": 19.2, "r²SCAN": 19.2}, {"member": "an interstitial Co", "HSE06": 14.7, "DD-r²SCAN": 13.7, "r²SCAN": 12.9}, {"member": "an interstitial Cr", "HSE06": 19.0, "DD-r²SCAN": 18.4, "r²SCAN": 17.8}, {"member": "an interstitial Cu", "HSE06": 17.3, "DD-r²SCAN": 16.5, "r²SCAN": 16.5}, {"member": "an interstitial F", "HSE06": 23.6, "DD-r²SCAN": 23.2, "r²SCAN": 23.3}, {"member": "an interstitial Fe", "HSE06": 16.5, "DD-r²SCAN": 15.4, "r²SCAN": 14.5}, {"member": "an interstitial H", "HSE06": 18.7, "DD-r²SCAN": 18.7, "r²SCAN": 18.8}, {"member": "an interstitial Li", "HSE06": 16.8, "DD-r²SCAN": 16.8, "r²SCAN": 17.0}, {"member": "an interstitial Na", "HSE06": 24.6, "DD-r²SCAN": 24.6, "r²SCAN": 24.9}, {"member": "an interstitial Ni", "HSE06": 17.8, "DD-r²SCAN": 16.9, "r²SCAN": 16.8}, {"member": "an interstitial Si", "HSE06": 20.1, "DD-r²SCAN": 20.3, "r²SCAN": 19.9}], "agreement": {"margin": 0.7, "all methods": {"on_each_member's_sign": {"agree": 11, "disagree": 0}, "on_each_pair's_order": {"agree": 47, "disagree": 0, "too_close_to_tell": 8}}, "DD-r²SCAN against HSE06": {"on_each_member's_sign": {"agree": 11, "disagree": 0}, "on_each_pair's_order": {"agree": 48, "disagree": 0, "too_close_to_tell": 7}, "mean_difference": -0.418, "mean_absolute_difference_as_percent_of_the_mean_size": 2.4, "mean_absolute_difference_in_changes_between_members_as_percent_of_their_mean_size": 16.6}, "r²SCAN against HSE06": {"on_each_member's_sign": {"agree": 11, "disagree": 0}, "on_each_pair's_order": {"agree": 47, "disagree": 0, "too_close_to_tell": 8}, "mean_difference": -0.609, "mean_absolute_difference_as_percent_of_the_mean_size": 3.8, "mean_absolute_difference_in_changes_between_members_as_percent_of_their_mean_size": 28.0}}}]}